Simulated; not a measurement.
{"property": "binding of a point defect to a dislocation", "host": "Nb", "host_structure": "bcc", "dislocation": "1/2⟨111⟩ 71° mixed dislocation", "burgers_vector": "1/2⟨111⟩, 2.83 Å long", "line": "⟨111⟩", "glide_plane": "{110}", "defect": "Au in place of Nb", "series": ["Substitutes for Nb, and its vacancy, at the 1/2⟨111⟩ 71° mixed dislocation in Nb, by defect", "Au in place of Nb at the dislocations of Nb, by dislocation", "Substitutional Au at the 1/2⟨111⟩ 71° mixed dislocation in bcc elements, by host"], "definition": "The defect's energy in the perfect crystal less that at its best place found at the core, each over the same cell without it, so that a positive value means attraction. The defect is defined by the atoms added and removed, and may take any shape.", "cell": "A periodic cell of 414 atoms, 8.5 Å long along the line, has two straight dislocations of opposite sign. Each lies 19 Å from the nearest other, and the cell was strained to cancel its mean normal stresses across the line, which leaves shear stresses of up to 0.2 GPa. One dislocation takes the defect.", "method": "Plane-wave PAW DFT in our DFT code, at 0 K, with no vibrations or spin–orbit coupling. Every run has a cutoff of 330 eV (the middle of its fade, and below the program's default for many elements) and Gaussian smearing of 0.25 eV. PBEsol relaxed the structures, at its own lattice. The values in r²SCAN and RPBE are single points on those, scaled to each one's own volume. Each supercell's energy follows our DFT code's search for lower electronic states, magnetic ones included. The reference is a perfect supercell of 216 atoms with the same length along the line. Forces are under 0.02 eV/Å, with the atoms over 11 Å across the line from the defect held, on a 1×1×2 k-mesh that is shifted by a quarter step. Half-shifted meshes of 2×2×7 and 3×3×7 in the two cells, run from the same moments with no new search, change PBEsol's binding by +0.09 eV, which is added to each method's value. They also decide between places within 0.08 eV.", "search": "At the core the learned potential PET-MAD made 32 relaxations, from unlike sites and from random leaps. DFT relaxed 4 structures: the lowest of those and some sites picked for their strain or bonding. The perfect crystal was searched likewise, with 1 in DFT.", "known_errors": "This kind of calculation narrowly missed its check against measurements. r²SCAN gave 9 of 13 bindings within a factor of 1.5 (median error 18%), while H in Al, N in Fe, O in Ta and Ag in Al were 36 to 70% too weak. Differences between like cases had 13 of 16 signs right, but a median error of 53%, where 50% was allowed. That covers only the hosts Al, Fe, Ni, Cu, Ag, Ta and W. In a test with embedded-atom potentials, this cell bound a vacancy 14% more strongly in W and 15% more strongly in Fe than a cell over twice as wide. In 5 DFT repeats, a line at least half as long again changed the binding by 0.015 eV (3%) on average. In 11 random cases, a search twice as wide and from another seed changed none by over 0.03 eV (3%). On nine bindings in Al, Cu, Mo and W, eight of them in smaller cells, r²SCAN in VASP differed by 0.012 eV (2%) on average, and by at most 0.035 eV (9%). On 27 in Al, Nb and Ta it differed by 0.029 eV (4%) on average, and most for Fe, whose moments differed too: by 0.12 eV (14%) in Ta, and by 0.23 eV in Nb, where our DFT code found no binding. In 58 tests of r²SCAN, PBEsol and RPBE on small cells, these settings gave forces within 0.5% of those at 600 eV with the default cores.", "doubts": ["Some of these results are doubtful; see the notes after them."], "binding_energy_eV": {"PBEsol": -0.06, "r²SCAN": -0.05, "RPBE": -0.02}, "agreement": "At least one is within 0.03 eV of zero, so the sign is unsure. They span 0.04 eV, or 92% of their mean size.", "by_place": {"about": "PBEsol's binding at each unlike place that it relaxed, on the relaxations' mesh, plus the finer meshes' change of the best place's binding. So the other rows can be 0.1 eV off.", "columns": ["x from the core's middle (Å)", "y", "the clean site's volume (% over the crystal's)", "nearest atoms", "binding (eV)"], "rows": [[1.3, -0.7, -4.1, "12 Nb at 2.65–3.22 Å", -0.06], [14.1, 0.1, -0.1, "14 Nb at 2.85–3.26 Å", -0.03, "between the dislocations"], [-4.4, 2.0, 3.4, "14 Nb at 2.82–3.47 Å", -0.2], [1.6, 1.9, 10.0, "13 Nb at 2.79–3.48 Å", -0.28]]}, "structures_in_PBEsol": {"about": "Of the main states. Atoms are given in Å from the guest, with z along the line, and at the core y normal to {110}. The crystal's nearest neighbours are 2.83 Å apart. A Löwdin charge depends on its basis, and suits only a comparison of the two places.", "clean_core": {"atoms_unlike_the_crystal's_by_common_neighbour_analysis_in_2.83_ang_of_line": {"other": 4}}, "at_the_core": {"ang_from_the_core's_middle": 1.5, "side": "the extra half-plane's (compressed)", "clean_site's_Voronoi_volume_percent_over_the_crystal's": -4.1, "nearest_atoms": "12 Nb at 2.65–3.22 Å", "ang_off_its_site": 0.11, "host_atoms_that_moved_over_0.3_bonds": 0, "Lowdin_charge_e": 0.66, "moment_added_to_the_cell_muB": 0.0, "atoms": ["Au 0.00 0.00 0.00", "Nb 2.47 0.36 0.88", "Nb -2.45 0.16 -0.98", "Nb 1.35 -2.20 -1.04", "Nb -1.24 -2.32 0.96", "Nb -0.07 0.09 -2.82", "Nb -0.02 0.08 2.84", "Nb 0.23 2.58 -1.30", "Nb -2.37 0.11 1.81", "Nb 0.25 2.55 1.52", "Nb 2.36 0.35 -1.96", "Nb 1.35 -2.19 1.82", "Nb -1.25 -2.29 -1.89", "Nb -2.86 2.64 0.28", "Nb 3.19 2.78 -0.24"]}, "in_the_perfect_crystal": {"nearest_atoms": "14 Nb at 2.85–3.25 Å", "ang_off_its_site": 0.0, "host_atoms_that_moved_over_0.3_bonds": 0, "Lowdin_charge_e": 0.64, "moment_added_to_the_cell_muB": 0.0, "atoms": ["Au 0.00 0.00 0.00", "Nb 0.00 0.00 2.85", "Nb 0.00 0.00 -2.85", "Nb 2.71 0.00 0.96", "Nb -2.71 0.00 -0.96", "Nb -1.35 2.35 0.96", "Nb 1.35 -2.35 -0.96", "Nb -1.36 -2.34 0.96", "Nb 1.36 2.34 -0.96", "Nb -2.65 0.00 1.88", "Nb 2.65 0.00 -1.88", "Nb 1.33 2.30 1.88", "Nb -1.33 -2.30 -1.88", "Nb 1.33 -2.30 1.88", "Nb -1.33 2.30 -1.88"]}}, "notes_on_the_results": {"doubts": ["The defect is hardly bound or is repelled, so the value is only that of the best place tried, 1 Å from the core's middle, and would tend to zero farther out."]}, "run_times": ["PBEsol relaxation of the host alone in the dipole's cell, with a search for lower electronic states, in our DFT code (414 atoms): 89 s on one H100.", "a search of a defect's sites and shapes, with the learned potential PET-MAD, 2 runs (216 to 414 atoms): 54 to 112 s each on 16 vCPUs (AMD EPYC 9755, Intel Xeon).", "PBEsol relaxation of the defect in the dipole's cell, with a search for lower electronic states, in our DFT code, 4 runs (414 atoms): 81 to 88 s each on one H100.", "PBEsol single point of the host alone in the dipole's cell, on a finer mesh, in our DFT code (414 atoms): 35 s on one H100.", "PBEsol single point of the defect in the dipole's cell, on a finer mesh, in our DFT code (414 atoms): 35 s on one H100.", "r²SCAN single point of the defect in the dipole's cell, with a search for lower electronic states, in our DFT code (414 atoms): 132 s on one H100.", "r²SCAN single point of the host alone in the dipole's cell, with a search for lower electronic states, in our DFT code (414 atoms): 125 s on one H100.", "RPBE single point of the defect in the dipole's cell, with a search for lower electronic states, in our DFT code (414 atoms): 74 s on one H100.", "RPBE single point of the host alone in the dipole's cell, with a search for lower electronic states, in our DFT code (414 atoms): 71 s on one H100.", "PBEsol relaxation of the host alone in the perfect supercell, with a search for lower electronic states, in our DFT code (216 atoms): 707 s on 16 vCPUs (AMD EPYC).", "PBEsol relaxation of the defect in the perfect supercell, with a search for lower electronic states, in our DFT code (216 atoms): 28 s on one H100.", "PBEsol single point of the host alone in the perfect supercell, on a finer mesh, in our DFT code (216 atoms): 22 s on one H200.", "PBEsol single point of the defect in the perfect supercell, on a finer mesh, in our DFT code (216 atoms): 21 s on one H100.", "r²SCAN single point of the defect in the perfect supercell, with a search for lower electronic states, in our DFT code (216 atoms): 42 s on one H100.", "r²SCAN single point of the host alone in the perfect supercell, with a search for lower electronic states, in our DFT code (216 atoms): 1,597 s on 16 vCPUs (AMD EPYC).", "RPBE single point of the defect in the perfect supercell, with a search for lower electronic states, in our DFT code (216 atoms): 26 s on one H100.", "RPBE single point of the host alone in the perfect supercell, with a search for lower electronic states, in our DFT code (216 atoms): 891 s on 16 vCPUs (AMD EPYC)."]}